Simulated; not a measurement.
{"formula": "Ag2P7", "space_group": "C2/m", "property": "orbital make-up of the electronic states", "method": {"name": "r²SCAN, with Löwdin's projections of the states", "program": "our DFT code", "known_error": "In our tests on 61 crystals, our DFT code and VASP agreed within 0.05 eV on a centre and 1 point on a share nine times in ten, but another choice of orbitals often changes a share by 10 to 60% of itself, and typically moves a centre by 0.1 eV, or by 0.3 for an early metal's d and 0.7 for a metal's p."}, "notes": ["Our DFT code projects the states on free atoms' orbitals, made orthogonal by Löwdin's method, and our own script averages over energy, so counts and shares are approximate.", "A shell's centre is the mean energy of the middle 80% of its filled states, over all its element's atoms, and its marks are the means around their 10% and 90% points. Its count includes its share of the bonds, so a formally empty shell has one too.", "Energies are from the valence-band top, and states are counted down to −12 eV, or −17 for P 3p. A shell may have gaps between its marks, so its centre is a mean and needn't be a level. Weight in a distant band can pull a mark far out, and the centre too.", "The shares of the highest filled and the lowest empty state are means over any states that are degenerate with them. Those within 0.3 eV can differ, since a flatter band nearby can outweigh that state.", "The rest of the states lies in shells that aren't named, such as most elements' outer s, or in no orbital, as between the atoms. At the lowest empty state it is so large that the named shells are a poor description. Most metals' empty p shells aren't projected on, so their neighbours' counts and shares take in part of that weight.", "The remaining notes are on the crystal's structure and ground state.", "The gap in r²SCAN is typically 20 to 30% too narrow, by our tests."], "values": {"filled_shells": {"Ag 4d": {"electrons_per_atom": 9.8, "centre_eV": -4.38, "lower_mark_eV": -5.5, "upper_mark_eV": -2.5}, "P 3p": {"electrons_per_atom": 3.5, "centre_eV": -4.44, "lower_mark_eV": -10.1, "upper_mark_eV": -1.0}}, "shares_within_0.3_eV_of_the_valence_band_top_percent": {"P 3p": 75, "Ag 4d": 14, "the rest": 11}, "shares_within_0.3_eV_of_the_conduction_band_bottom_percent": {"P 3p": 65, "Ag 4d": 3, "the rest": 32}, "shares_of_the_highest_filled_state_percent": {"P 3p": 77, "Ag 4d": 14, "the rest": 9}, "shares_of_the_lowest_empty_state_percent": {"P 3p": 51, "Ag 4d": 4, "the rest": 45}}, "structure": {"cell": {"a": 13.415, "b": 7.597, "c": 15.304, "beta": 109.7}, "sites": [["Ag", "4i", 0.0392, 0, 0.3548], ["Ag", "4i", 0.1548, 0, 0.9687], ["Ag", "4i", 0.2736, 0, 0.5677], ["Ag", "4i", 0.3909, 0, 0.205], ["P", "4i", 0.1169, 0, 0.794], ["P", "4i", 0.2334, 0, 0.3937], ["P", "4i", 0.3549, 0, 0.0365], ["P", "4i", 0.4717, 0, 0.6362], ["P", "8j", 0.0181, 0.2668, 0.5759], ["P", "8j", 0.089, 0.2776, 0.0223], ["P", "8j", 0.1215, 0.3503, 0.1707], ["P", "8j", 0.1937, 0.2521, 0.6256], ["P", "8j", 0.2094, 0.2253, 0.777]], "relaxed_in": "r²SCAN", "starting_structure": "a guess, made by putting other elements into another crystal's structure, and relaxing or resizing it with learned potentials"}, "ground_state": {"method": "r²SCAN", "program": "our DFT code", "energy_above_hull_meV_per_atom": 4, "magnetic_order": "none"}, "run_times": {"this_property": ["Our DFT code, r²SCAN single point with density of states (36 atoms, 4×4×4 k-mesh, 9×9×9 k-mesh for the density of states): 3.3 min on 16 vCPUs (AMD EPYC)."]}}